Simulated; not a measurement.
{"reaction": "GaF3 + SiH3 → GaF2 + SiH3F", "what": "Abstraction in the gas: SiH3 takes F from Ga.", "about": "One reaction of two uncharged molecules in the gas. The first is a precursor for atomic layer or chemical vapour deposition, a fragment of one or the product of its earlier exchanges, and the other a co-reactant, etchant, by-product or radical that it may meet. Such reactions run where doses overlap, and are only analogues of those on a surface. The reaction was listed by rule, so the same pair may react faster in another way, and its molecules may never have been made. Each is taken as a monomer, though some, such as BH3 and many of Al's, dimerise. Formulas show which atoms are joined, and no multiple bonds.", "method": {"program": "PySCF 2.15.1, in Gaussian basis sets with density fitting. Elements beyond Kr have scalar-relativistic core potentials, and lighter ones no relativity.", "search": "The learned potential OrbMol-v2 searched each molecule's shapes, conformers and spins. It sought the path from random guesses with the bonds half made, and by drawing the free molecules together, and followed each saddle down on both sides. Isomers of one complex are taken to interconvert freely.", "structures": "The lowest few forms of each molecule and the lowest path's saddles were relaxed in ωB97X-D3(BJ), in def2-TZVP with def2-SVP on C and H. So were that path's intermediates, and the reactants' complex and the deepest one where the potential binds them by over 34 kJ/mol, in one whole spin. That functional also gave the harmonic vibrations (by finite differences), the dipoles, the Mayer bond orders and the Hirshfeld charges, whose free atoms are spherical, spin-restricted Hartree–Fock ones.", "energies": "Single points on those structures in def2-TZVPD, with no counterpoise correction. ωB97M-V is the main method, and each molecule has the spin that is lowest in it. Open shells are unrestricted, and so is a singlet saddle, pair's complex or molecule with a partly filled d shell, where ωB97X-D3(BJ) finds that lower. Those states were tested for stability only in that functional, from which the others start. The d⁰ molecules of Cr, Ru and Os were tested too, unless a doubt says otherwise, but are taken as open shells only where all four functionals prefer that by 8 kJ/mol or more, since exact exchange favours it. Other singlet molecules are restricted and untested. r²SCAN has no exact exchange, and usually puts barriers too low. Spin–orbit coupling is left out, but for the levels of free O, OH and halogen atoms, which are from separate first-order PBE0 runs in our DFT code.", "CCSD(T)": "On restricted Hartree–Fock orbitals with a frozen core, in def2-TZVPP, plus MP2's change on going to def2-QZVPP. It isn't extrapolated to a complete basis. Transition metals' outer s and p shells, and the d shells of Ga to Br and In to I, are correlated in these valence bases with no counterpoise correction, which overbinds their saddles and complexes (by up to 26 kJ/mol, or 39%, in a few tests in MP2).", "thermal_terms": "Ideal gases at 1 bar, of rigid rotors with unscaled harmonic vibrations, each in one conformer. The entropy of modes under about 100 cm⁻¹ is damped by Grimme's formula. All the methods share these terms.", "rates": "Transition-state theory from the free reactants over each saddle, with Eckart's tunnelling. That is in series with their meeting, as hard spheres 5 Å across, and with the products' parting, by detailed balance with such a meeting (or for a single product, with its falling apart at kT/h). They're forward rates, in the limit of high pressure, with any complex in a steady state. An error of 10 kJ/mol changes one eightfold at 300 °C. The shared entropies' error can be tenfold too, and isn't in the spread."}, "known_errors": ["Against measurements on small molecules, ωB97M-V missed three of our five marks. Its reaction enthalpies are off by 7 kJ/mol on average (8%) in 27 cases with no transition metal, which passed, and by 20 (24%) in 14 with one, which missed. Its 16 rates of abstraction are off threefold on average, which passed. Its 12 other rates are off twentyfold, and their changes between like cases by 106%, which missed. The worst are its only two of transition metals: Ti(NMe2)4 with NH3 is ten million times too slow, for no known reason, and Fe(CO)4 with H2, which changes spin, 20,000 times too fast. Its 20 activation energies are off by 7 kJ/mol (42%), which missed. In that order CCSD(T), which lacks that Ti case, is off by 6%, 16%, elevenfold, eightfold and 21%. Four more cases have no calculated rate. Nearly all the rates are of silanes and germanes, and none is of Mo, W, Ru, Rh or Ir, nor of an exchange between centres, a silylation, an addition to an oxo or a transfer of O.", "In 47 random cases with a rate, most of them small, a separate search from other random starts gave one over ten times higher in 1 (2%), by 300,000 times, and over ten times lower in 2.", "DFT refines only the potential's lowest saddle for a stage, unless that fails. "], "molecules": {"GaF3": {"spin": "singlet", "reacting_bonds": ["Ga–F 1.73 Å, order 1.06"], "charges_e": ["Ga +0.83"], "dipole_D": 0.02, "symmetry_number": 6}, "SiH3": {"spin": "doublet", "dipole_D": 0.01, "symmetry_number": 3}, "GaF2": {"spin": "doublet", "charges_e": ["Ga +0.60"], "dipole_D": 2.49, "symmetry_number": 2}, "SiH3F": {"spin": "singlet", "reacting_bonds": ["Si–F 1.61 Å, order 1.06"], "charges_e": ["Si +0.43"], "dipole_D": 1.32, "symmetry_number": 3}}, "reaction_enthalpy_at_298_K_kJ_mol": {"ωB97M-V": -125.0, "PW6B95-D3(BJ)": -121.1, "PBE0-D3(BJ)": -111.7, "r²SCAN-D4": -110.0, "CCSD(T)": -106.7, "range": "18.3 kJ/mol, 16% of their mean size", "signs": "agree"}, "of_which_zero_point_kJ_mol": 8.7, "reaction_entropy_at_298_K_J_mol_K": 8.1, "ωB97M-V_reaction_free_energy_at_1_bar_kJ_mol": {"100 °C": -128.0, "200 °C": -128.6, "300 °C": -129.0, "400 °C": -129.3}, "paths": [{"whole_spin": "doublet", "tries": 264, "path": "The lowest found. A lower one may exist.", "stages": [{"saddle_between": "the reactants' complex and the products' complex, by descents in DFT", "imaginary_mode_cm-1": "97i", "enthalpy_over_the_free_reactants_at_298_K_kJ_mol": {"ωB97M-V": -41.2, "PW6B95-D3(BJ)": -47.3, "PBE0-D3(BJ)": -45.9, "r²SCAN-D4": -51.3, "CCSD(T)": -30.2, "range": "21.1 kJ/mol, 49% of their mean size", "signs": "agree"}, "of_which_zero_point_kJ_mol": 8.3, "entropy_at_298_K_J_mol_K": -140.1, "parting": ["Ga–F 1.84 Å, order 0.71"], "forming": ["Si–F 2.24 Å, order 0.28"], "other_bonds_between_the_two": ["Ga–Si 2.59 Å, order 0.48"], "charge_on_the_first_reactants_atoms_e": -0.17, "spin_on_them": 0.5, "structure_Å": "Ga 0.00 0.00 0.00; F -1.50 -0.74 -0.77; F 1.51 -0.74 -0.46; F -0.08 1.72 0.27; Si -1.64 -1.49 1.33; H -0.98 -1.46 2.67; H -1.62 -2.85 0.78; H -2.97 -0.84 1.40"}], "lowest_complexes_found": [{"what": "the products' complex", "enthalpy_over_the_free_reactants_at_298_K_kJ_mol": {"ωB97M-V": -161.4, "PW6B95-D3(BJ)": -154.3, "PBE0-D3(BJ)": -143.3, "r²SCAN-D4": -148.6, "range": "18.1 kJ/mol, 12% of their mean size", "signs": "agree"}, "entropy_at_298_K_J_mol_K": -120.9, "parting": ["Ga–F 2.21 Å, order 0.20"], "forming": ["Si–F 1.66 Å, order 0.87"], "charge_on_the_first_reactants_atoms_e": -0.26, "spin_on_them": 0.99}, {"what": "the reactants' complex", "enthalpy_over_the_free_reactants_at_298_K_kJ_mol": {"ωB97M-V": -42.4, "PW6B95-D3(BJ)": -50.7, "PBE0-D3(BJ)": -51.7, "r²SCAN-D4": -57.3, "range": "14.9 kJ/mol, 29% of their mean size", "signs": "agree"}, "entropy_at_298_K_J_mol_K": -123.3, "parting": ["Ga–F 1.75 Å, order 0.99"], "forming": ["Si–F 3.37 Å, order 0.03"], "other_bonds_between_the_two": ["Ga–Si 2.70 Å, order 0.35"], "charge_on_the_first_reactants_atoms_e": -0.27, "spin_on_them": 0.36}]}], "rates": {"°C": [100, 200, 300, 400], "log10_rate_constant_cm3_per_molecule_and_s": {"ωB97M-V": [-9.4, -9.5, -9.9, -10.2], "PW6B95-D3(BJ)": [-9.4, -9.4, -9.5, -9.8], "PBE0-D3(BJ)": [-9.4, -9.4, -9.6, -9.9], "r²SCAN-D4": [-9.4, -9.3, -9.4, -9.6], "CCSD(T)": [-9.8, -10.3, -10.7, -11.0], "range": [0.4, 1.0, 1.3, 1.4]}, "ωB97M-V_log10_chance_per_collision": [0.0, -0.2, -0.6, -1.0], "ωB97M-V_limited_at_300_°C_by": "a saddle", "ωB97M-V_tunnelling_factor_at_the_highest_saddle": [1.0, 1.0, 1.0, 1.0]}, "doubts": ["Some of these results are doubtful; see the notes after them."], "notes_on_the_results": {"doubts": ["Its highest saddle lies below the free reactants in electronic energy, where transition-state theory overstates the rate. No barrier was sought on the way into the complex before it."]}, "run_times": ["search over shapes, conformers and spins, with the learned potential OrbMol-v2, 4 runs (3 to 5 atoms): 10 to 18 s each on 4 vCPUs (AMD EPYC, Intel Xeon).", "ωB97X-D3(BJ) relaxations and vibrations, and single points in four functionals, in PySCF, 4 runs (3 to 5 atoms): 22 to 86 s each on 4 vCPUs (AMD EPYC, Intel Xeon).", "search for a reaction's path, with the learned potential OrbMol-v2, 2 runs (8 atoms): 119 to 191 s each on 16 vCPUs (AMD EPYC, Intel Xeon).", "ωB97X-D3(BJ) saddle search and vibrations, and single points in four functionals, in PySCF (8 atoms): 914 s on 8 vCPUs (AMD EPYC).", "ωB97X-D3(BJ) relaxation of a complex, its vibrations, and single points in four functionals, in PySCF, 2 runs (8 atoms): 297 to 365 s each on 8 vCPUs (AMD EPYC).", "CCSD(T) in a triple-zeta basis, and MP2 in that and a quadruple-zeta one, in PySCF (8 atoms): 1,840 s on 16 vCPUs (AMD EPYC).", "CCSD(T) in a triple-zeta basis, and MP2 in that and a quadruple-zeta one, in PySCF, 4 runs (3 to 5 atoms): 16 to 250 s each on 4 vCPUs (AMD EPYC, Intel Xeon)."]}